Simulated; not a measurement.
{"formula": "Cm5Nb2O12", "space_group": "C2/m", "property": "Bader charges", "method": {"name": "r²SCAN, with Bader's analysis of the density", "program": "our DFT code", "known_error": "In our tests on over 100 crystals, our DFT code's and VASP's mean charges of an element differed by 0.01 e in the median, and by about 0.3 e at most, in perchlorates, where our DFT code's match a calculation with all the electrons."}, "notes": ["Sites are numbered by element in the order of the structure's list, and are given only where an element's atoms differ by 0.05 e or more.", "A Bader charge is not an oxidation state: in a salt it's usually smaller, and in an alloy it also counts how the atoms share the space.", "Our own script averages the atoms' charges, and gives any maximum of the density on a bond between two like atoms of a non-metal or metalloid to those atoms.", "The values leave out spin–orbit coupling.", "The remaining notes are on the crystal's structure and ground state.", "Nearly all the compounds of Cm from which the hull is built are copies of like elements' compounds, so a missing competing phase is likelier than usual.", "r²SCAN can choose the wrong magnetic order, or give one to a crystal that really has none."], "caution": "The crystal's structure or ground state is in some doubt; see the notes after the results.", "structure": {"cell": {"a": 12.667, "b": 6.014, "c": 7.61, "beta": 107.48}, "sites": [["Cm", "2a", 0, 0, 0], ["Cm", "4i", 0.3042, 0, 0.139], ["Cm", "4i", 0.3082, 0, 0.6713], ["Nb", "4h", 0, 0.2348, 0.5], ["O", "4i", -0.0003, 0, 0.3093], ["O", "4i", 0.499, 0, 0.6801], ["O", "8j", 0.1549, 0.2509, 0.0762], ["O", "8j", 0.1614, 0.2622, 0.5812]], "relaxed_in": "r²SCAN", "starting_structure": "a guess, made by putting other elements into another crystal's structure, with its cell estimated from like compounds, by learned potentials and a fit to DFT's volumes"}, "values": {"mean_charges_e": {"Cm": 2.13, "Nb": 2.62, "O": -1.32}, "charges_of_unlike_sites_e": {"Cm1": 2.18, "Cm2": 2.1, "Cm3": 2.14, "O1": -1.28, "O2": -1.33, "O3": -1.37, "O4": -1.3}, "mean_basin_volumes_Å3": {"Cm": 17.6, "Nb": 9.5, "O": 14.1}}, "ground_state": {"method": "r²SCAN", "program": "our DFT code", "energy_above_hull_meV_per_atom": 1, "magnetic_order": "antiferromagnetic", "kind_of_order_is_decided_in_this_method": false}, "notes_on_the_results": {"notes": ["The remaining notes are on the crystal's structure and ground state.", "The magnetic order is undecided, since the lowest states are too close to rank with confidence.", "The gap depends on the order: in r²SCAN and on the same k-points, another state, with a net moment of 6.0 μB per formula unit, has a gap that is 0.19 eV narrower.", "At its size, the gap in r²SCAN is typically 20 to 40% too narrow, by our tests, and can be under half the real one."]}, "run_times": {"this_property": ["Our DFT code, r²SCAN single point with Bader charges (38 atoms, 90 k-points, spin-polarised): 4.7 min on 16 vCPUs (Intel Xeon)."]}}